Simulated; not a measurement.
{"formula": "La4PtAl12", "space_group": "Im-3m", "property": "plasma frequency and Fermi velocity", "method": {"name": "r²SCAN", "program": "The DFT code and BoltzTraP2 26.3.1", "known_error": "In our tests on 28 metals, its plasma frequencies missed the measured ones by 13% in the median and were mostly too high, most of all in the magnets Fe and FeSn, at 1.7 and 2.6 times the measured."}, "notes": ["BoltzTraP2 interpolated the bands from 1059 irreducible k-points. The sums over the Fermi surface are at 300 K, without spin–orbit coupling. The plasma frequency is Drude's, unscreened. All electrons are taken to have one mean free path λ, which isn't calculated. Correlations that make electrons heavier are left out."], "structure": {"cell": {"a": 8.917}, "sites": [["La", "8c", 0.25, 0.25, 0.25], ["Pt", "2a", 0, 0, 0], ["Al", "12d", 0.25, 0, 0.5], ["Al", "12e", 0.2927, 0, 0]], "relaxed_in": "r²SCAN", "starting_structure": "a guess, made by putting other elements into a known structure and scaling its cell"}, "values": {"plasma_frequency_eV": 2.87, "rms_fermi_velocity_1e5_m_per_s": 5.27, "resistivity_times_mean_free_path_1e-16_ohm_m2": 34.0}, "ground_state": {"method": "r²SCAN", "program": "dft", "energy_above_hull_meV_per_atom": 76, "magnetic_order": "none"}, "notes_on_the_results": {"notes": ["On their own k-mesh, these sums have 0.24 states per eV and atom at the Fermi level."]}, "run_times": {"this_property": ["r²SCAN single point with band energies (17 atoms, 5×5×5 k-mesh, bands at 16 k-points): 12 s on 4 vCPUs (AMD EPYC).", "r²SCAN single point with band energies, 10 runs (17 atoms, 5×5×5 k-mesh): from 7 s (bands at 35 k-points) to 41 s (bands at 1,059 k-points) on 16 vCPUs (AMD EPYC), summing to 3.1 min.", "BoltzTraP2, band interpolation and Boltzmann transport, 6 runs (17 atoms, 6 bands): from 4 s (16 irreducible k-points) to 20 s (1,059 irreducible k-points) on 4 vCPUs (AMD EPYC), summing to 47 s.", "Together these used 54 vCPU-minutes."]}}